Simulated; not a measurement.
{"series": "Adsorption of the methylaluminium chlorides on 4H-SiC(0001), with one OH on each top Si atom, beyond DFT", "what_changes": "the number of Cl", "about": "These values are gathered from the members' own records, and the series may have further members that aren't given here. A pair of members is compared in the methods that have both. The methods disagree on it if two put it in opposite orders, each by more than any stated margin, and it's otherwise too close to tell if one is within that margin. Signs are counted likewise. A percentage is null where the mean size is within the margin. Agreement between methods doesn't show that they're right.", "quantities": [{"quantity": "adsorption energy, in eV", "methods_and_checks": ["Plane-wave PAW DFT, with one adsorbate in a periodic slab's cell. A learned potential proposed the poses, r²SCAN+rVV10 relaxed the best, and the other functionals took its lowest structure, which they relaxed again on metals and left as it was elsewhere, so another form may be lower in them. Each value is for the lowest structure found in which the adsorbate stays whole, counted from the clean slab and the free adsorbate, and is negative for binding. A member that reacted in every start, or in effect in its lowest structure, is missing. Reactions weren't searched for and no barrier was calculated, so a member with no remark on a lower product may be only metastable too. Members can also differ in their cell, as each one's coverage shows, and unlike surfaces in their slab's thickness and in how fully they're ended. The methods beyond DFT are single points on r²SCAN+rVV10's structures. The RPA takes the whole slab and PBEsol's orbitals, and rSE adds renormalised single excitations. A CCSD(T)-corrected value is RPA+rSE's on the slab, or failing that r²SCAN+rVV10's, plus CCSD(T)'s difference from it on a capped cluster."], "members": [{"member": "AlMe3", "note": "1.0 per nm²; Al bonded to the surface's O at 2.06 Å; counted from the monomer, though its vapour can be largely dimers; in r²SCAN+rVV10 its class is unchecked against measurements; in CCSD(T) its class is unchecked against measurements", "CCSD(T)-corrected": -0.7, "RPA+rSE": -0.73, "RPA": -0.56, "r²SCAN+rVV10": -0.83, "rev-vdW-DF2": -0.64, "RPBE-D3": -0.57, "HSE06-D3": -0.82, "ωB97M-V": -0.82}, {"member": "AlMe2Cl", "note": "1.0 per nm²; Al bonded to the surface's O at 2.00 Å, hydrogen-bonded; counted from the monomer, though its vapour can be largely dimers; in r²SCAN+rVV10 its class is unchecked against measurements; in CCSD(T) its class is unchecked against measurements", "CCSD(T)-corrected": -0.9, "RPA+rSE": -0.93, "RPA": -0.76, "r²SCAN+rVV10": -1.03, "rev-vdW-DF2": -0.86, "RPBE-D3": -0.76, "HSE06-D3": -1.06, "ωB97M-V": -1.01}, {"member": "AlCl3", "note": "1.0 per nm²; Al bonded to the surface's O at 2.04 Å, hydrogen-bonded; counted from the monomer, though its vapour can be largely dimers; in r²SCAN+rVV10 its class is unchecked against measurements; in RPA+rSE its class is unchecked against measurements", "RPA+rSE": -1.62, "RPA": -1.37, "r²SCAN+rVV10": -1.77, "rev-vdW-DF2": -1.51, "RPBE-D3": -1.25, "HSE06-D3": -1.84, "ωB97M-V": -1.74}], "agreement": {"margin": 0.05, "all methods": {"on_each_member's_sign": {"agree": 3, "disagree": 0}, "on_each_pair's_order": {"agree": 3, "disagree": 0}}, "RPA against RPA+rSE": {"on_each_member's_sign": {"agree": 3, "disagree": 0}, "on_each_pair's_order": {"agree": 3, "disagree": 0}, "mean_difference": 0.197, "mean_absolute_difference_as_percent_of_the_mean_size": 18.0, "mean_absolute_difference_in_changes_between_members_as_percent_of_their_mean_size": 9.0}, "r²SCAN+rVV10 against RPA+rSE": {"on_each_member's_sign": {"agree": 3, "disagree": 0}, "on_each_pair's_order": {"agree": 3, "disagree": 0}, "mean_difference": -0.117, "mean_absolute_difference_as_percent_of_the_mean_size": 10.7, "mean_absolute_difference_in_changes_between_members_as_percent_of_their_mean_size": 5.6}, "rev-vdW-DF2 against RPA+rSE": {"on_each_member's_sign": {"agree": 3, "disagree": 0}, "on_each_pair's_order": {"agree": 3, "disagree": 0}, "mean_difference": 0.09, "mean_absolute_difference_as_percent_of_the_mean_size": 8.2, "mean_absolute_difference_in_changes_between_members_as_percent_of_their_mean_size": 4.5}, "RPBE-D3 against RPA+rSE": {"on_each_member's_sign": {"agree": 3, "disagree": 0}, "on_each_pair's_order": {"agree": 3, "disagree": 0}, "mean_difference": 0.233, "mean_absolute_difference_as_percent_of_the_mean_size": 21.3, "mean_absolute_difference_in_changes_between_members_as_percent_of_their_mean_size": 23.6}, "HSE06-D3 against RPA+rSE": {"on_each_member's_sign": {"agree": 3, "disagree": 0}, "on_each_pair's_order": {"agree": 3, "disagree": 0}, "mean_difference": -0.147, "mean_absolute_difference_as_percent_of_the_mean_size": 13.4, "mean_absolute_difference_in_changes_between_members_as_percent_of_their_mean_size": 14.6}, "ωB97M-V against RPA+rSE": {"on_each_member's_sign": {"agree": 3, "disagree": 0}, "on_each_pair's_order": {"agree": 3, "disagree": 0}, "mean_difference": -0.0967, "mean_absolute_difference_as_percent_of_the_mean_size": 8.8, "mean_absolute_difference_in_changes_between_members_as_percent_of_their_mean_size": 4.5}, "CCSD(T)-corrected against RPA+rSE": {"on_each_member's_sign": {"agree": 2, "disagree": 0}, "on_each_pair's_order": {"agree": 1, "disagree": 0}, "mean_difference": 0.03, "mean_absolute_difference_as_percent_of_the_mean_size": 3.6, "mean_absolute_difference_in_changes_between_members_as_percent_of_their_mean_size": 0.0}}}]}